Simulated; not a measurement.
{"formula": "FrLuCuS3", "space_group": "Cmcm", "property": "magnetic ground state among collinear orders", "method": {"name": "r²SCAN+rVV10", "program": "dft", "known_error": "On metals with no moment on V to Ni or in an f shell in our tests, it told rightly whether a magnet has a net moment or is an antiferromagnet in 4 of 7, gave moments to 7 of 18 that have no magnetic order, and made weak magnets' moments several times too large."}, "notes": ["The moments are spins alone, and a site's is that within a sphere whose radius is about 0.4 of its atom's shortest bond.", "A label such as S1 counts that element's sites, in the structure's order.", "The values with spin–orbit coupling rest on a further run, with no atom moved and the spins started along c. All the others leave it out.", "Nearly all the compounds of Fr from which the hull is built are copies of like elements' compounds, so a missing competing phase is likelier than usual.", "r²SCAN+rVV10 can give a metal moments that are too large, or that the real one lacks, and can choose the wrong order."], "caution": "Some of these results are doubtful; see the notes after them.", "values": {"magnetic_order": "antiferromagnetic", "kind_of_order_is_decided_in_this_method": false, "net_moment_μB_per_formula_unit": 0.0, "site_moments_μB": {"Cu": [0.34, -0.34], "S1": [0.16, -0.16], "S2": [0.09, -0.09]}, "with_spin_orbit": {"sizes_of_spin_moments_μB": {"Cu": 0.33, "S": 0.11}}, "without_it_on_the_same_k_points": {"sizes_of_spin_moments_μB": {"Cu": 0.33, "S": 0.11}}, "list_of_orders": [{"order": "the ground state's order (spins opposed in none of the Cu–Cu pairs at 3.91 Å, none at 5.38 Å and all at 7.86 Å)", "energy_meV_per_magnetic_atom": -1.4}, {"order": "parallel spins", "energy_meV_per_magnetic_atom": 0}, {"order": "spins opposed in none of the Cu–Cu pairs at 3.91 Å, all at 5.38 Å and none at 7.86 Å", "energy_meV_per_magnetic_atom": 0.2}, {"order": "spins opposed in none of the Cu–Cu pairs at 3.91 Å, half at 5.38 Å and all at 7.86 Å", "energy_meV_per_magnetic_atom": 2.9}, {"order": "spins opposed in all of the Cu–Cu pairs at 3.91 Å, all at 5.38 Å and half at 7.86 Å", "energy_meV_per_magnetic_atom": 5.4}]}, "structure": {"cell": {"a": 3.913, "b": 15.218, "c": 10.375}, "sites": [["Fr", "4c", 0, 0.2643, 0.25], ["Lu", "4a", 0, 0, 0], ["Cu", "4c", 0, 0.5463, 0.25], ["S", "4c", 0, 0.9634, 0.25], ["S", "8f", 0, 0.3864, 0.5541]], "relaxed_in": "r²SCAN+rVV10", "starting_structure": "a guess, made by putting other elements into another crystal's structure, with its cell estimated from like compounds, by learned potentials and a fit to DFT's volumes"}, "ground_state": {"method": "r²SCAN+rVV10", "program": "dft", "energy_above_hull_meV_per_atom": 16}, "notes_on_the_results": {"notes": ["By their coarse meshes of k-points, the list's energies can be several meV off.", "The magnetic order is undecided, since the lowest states are too close to rank with confidence. One of them has a net moment of 0.9 μB per formula unit, and the values are for another. Spins are parallel out to 7.83 Å, and opposed in all of the Cu–Cu pairs at 7.86 Å and in all at 8.32 Å. The spins form alternating (012) layers, 2.5 Å apart.", "This is the lowest state found from ten collinear starts. The list's distances and energies, per Cu, are from rougher runs with fewer k-points, on the structure relaxed from parallel spins. With the full k-points, and relaxed only where that promised a gain, this state lies 1.9 meV per Cu below parallel spins. Relaxing this order promised next to no gain, so its structure is the one to which the parallel start relaxed. The list leaves out further states, from +3.3 up."]}}